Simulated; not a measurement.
{"series": "Pairs of Ge on a site of La with a defect on a site of La in hexagonal La2O3, at the charge 0", "what_changes": "the partner", "about": "These values are gathered from the members' own records, and the series may have further members that aren't given here. A pair of members is compared in the methods that have both. The methods disagree on it if two put it in opposite orders, each by more than any stated margin, and it's otherwise too close to tell if one is within that margin. Signs are counted likewise. A percentage is null where the mean size is within the margin. Agreement between methods doesn't show that they're right.", "quantities": [{"quantity": "the relaxation volume, in Å³", "methods_and_checks": ["Plane-wave PAW DFT, from supercells' stresses, with each method on its own lattice. Against measurements, and as a share of their mean size, HSE06 missed the volumes of 12 dopants in Si, Ge, GaAs and diamond by 20% on average, the pressure shifts of 16 levels in Si, Ge, GaAs and InP by 19%, and the traceless dipoles of 6 defects in Si and diamond by 26%, with every clear sign right. Most of those levels' shifts are largely the band's own. No other host was checked, and so no oxide or nitride."], "members": [{"member": "Ge on a site of La", "HSE06": -3.8, "DD-r²SCAN": -5.8, "r²SCAN": -5.5}, {"member": "Si on a site of La", "HSE06": -5.7, "DD-r²SCAN": -7.9, "r²SCAN": -7.8}], "agreement": {"margin": 0.7, "all methods": {"on_each_member's_sign": {"agree": 2, "disagree": 0}, "on_each_pair's_order": {"agree": 1, "disagree": 0}}, "DD-r²SCAN against HSE06": {"on_each_member's_sign": {"agree": 2, "disagree": 0}, "on_each_pair's_order": {"agree": 1, "disagree": 0}, "mean_difference": -2.1, "mean_absolute_difference_as_percent_of_the_mean_size": 44.2, "mean_absolute_difference_in_changes_between_members_as_percent_of_their_mean_size": 10.5}, "r²SCAN against HSE06": {"on_each_member's_sign": {"agree": 2, "disagree": 0}, "on_each_pair's_order": {"agree": 1, "disagree": 0}, "mean_difference": -1.9, "mean_absolute_difference_as_percent_of_the_mean_size": 40.0, "mean_absolute_difference_in_changes_between_members_as_percent_of_their_mean_size": 21.1}}}]}